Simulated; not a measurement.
{"material": "Pnma BaI₂(101) on F-43m CdS(110)", "family": "junctions of semiconductors and insulators", "design": {"substrate": "CdS F-43m", "film": "BaI2", "fit": 1}, "method": "One abrupt interface between two stoichiometric slabs in vacuum, at 0 K, with the film strained to the substrate. Indices are on the axes of each space group's standard setting. Each crystal was relaxed beforehand in r²SCAN+rVV10 in VASP. The learned potential PET-MAD ranked its faces and endings, and with D3 chose the arrangement, and but for magnetic metals and some other magnets set the film's thinning and inner displacements and each slab's far face, which DFT holds as they are. r²SCAN+rVV10 in our DFT code (PAW, 480 eV, dipole correction) relaxed up to 6 Å on each side of the interface, and the same atoms of each slab alone, for up to three pairs of endings. The values are those of the pair with the highest work of separation less the cost of its two cuts, which is the potential's less what the bare slabs gain in DFT. Band edges are those of the unstrained bulk crystals in HSE06, plus any spin–orbit shift from r²SCAN in VASP, lined up by the atoms' potentials in each slab's middle, and followed to the interface along any field there.", "check_against_measurements": {"summary": "The valence offsets were compared with published measurements on 103 pairs, whatever face was measured, and the conduction offsets on 40, many of them derived from measured gaps. They were 0.91 and 0.93 eV off (root mean square). Half of the valence offsets were within 0.38 eV, but 19 missed by over 1 eV, and the worst by 3.9 eV. Sorted afterwards, those with a face that is said to be made neutral by a partly filled plane, or with a warning of a field, did no better than predicting no change, and those with a gap of over 6 eV were about 1.2 eV off. The work and the dipole are unchecked. About a fifth of the library was added after this comparison: most of its magnets, ordered alloys and semimetals, every crystal of over 24 atoms, and those with Pr, Nd or a noble gas.", "properties": {"valence offset": {"bar": "missed, with a mean error in a change of 0.92 eV, against a bar of 0.35 and 1.76 for predicting no change", "least_change_taken_as_resolved": "0.95 eV"}, "conduction offset": {"bar": "missed, with a mean error in a change of 0.70 eV, against a bar of 0.35 and 1.42 for predicting no change", "least_change_taken_as_resolved": "0.95 eV"}}}, "known_limit": "Our DFT code often warns that a k-mesh, which is shifted off Γ, lacks the crystal's symmetry. For 107 bulk crystals with that warning, the HSE06 gaps were within 0.1 eV of VASP's. Its effect on the slabs is untested.", "warnings": ["Nothing tests how far the two crystals would react in time, or whether this interface could be grown. Other faces, endings or oxygen contents can give very different values."], "caution": "Some of these results are doubtful; see the notes after them.", "substrate": {"formula": "CdS", "space_group": "F-43m", "lattice_lengths_A": [5.862, 5.862, 5.862], "face": "(110)", "cells_in_the_ending": 1, "outer_planes_before_relaxing": "CdS, CdS at 2.1 Å", "on_the_relaxed_bare_face": "each element's outermost atom lies at a depth of 0.0 Å for S and 0.7 Å for Cd", "hse06_gap_eV": 2.11, "r2scan_rvv10_gap_without_spin_orbit_coupling_eV": 1.5, "spin_orbit_coupling_included": true, "bare_ionisation_energy_eV": 6.7, "bare_electron_affinity_eV": 4.59}, "film": {"formula": "BaI2", "space_group": "Pnma", "lattice_lengths_A": [8.895, 5.285, 10.696], "face": "(101)", "cells_in_the_ending": 1, "outer_planes_before_relaxing": "I, Ba at 0.4 Å, I at 1.0 Å, I at 1.6 Å", "on_the_relaxed_bare_face": "each element's outermost atom lies at a depth of 0.0 Å for I and 0.9 Å for Ba", "note": "The lattice lengths are the unstrained crystal's, and the bare levels the strained film's.", "hse06_gap_eV": 3.9, "r2scan_rvv10_gap_without_spin_orbit_coupling_eV": 3.68, "spin_orbit_coupling_included": true, "bare_ionisation_energy_eV": 6.29, "bare_electron_affinity_eV": 2.39}, "fit": "2 cells of BaI₂(101) on 6 of CdS(110), with [010] along [1-1-1], in 145.8 Å² and 204 atoms; the film is strained by +3.2% and −3.9% in the plane and +0.7% along its normal", "values": {"valence_offset_eV": -0.29, "conduction_offset_eV": 1.49, "work_of_separation_J_per_m2": 0.42, "shortest_distance_across_A": 2.93, "interface_dipole_eV": -0.7, "alignment": "straddling (type I), with the lower conduction edge in CdS and the higher valence edge in CdS"}, "standard_errors": {}, "definitions": {"valence_offset_eV": "The film's valence edge less the substrate's.", "conduction_offset_eV": "The film's conduction edge less the substrate's.", "work_of_separation_J_per_m2": "The energy to part the interface into two relaxed slabs, with the film still strained.", "shortest_distance_across_A": "The shortest distance between an atom of the substrate and one of the film.", "interface_dipole_eV": "How far joining raises the film's levels against the substrate's, from where a common vacuum level puts them."}, "search": ["the learned potential PET-MAD, with D3's dispersion, relaxed 48 placings of 3 pairs of endings, and has a work of separation of 0.43 J/m² for this one", "CdS ends, before relaxing and in one cell of its face, in CdS, CdS at 2.1 Å", "BaI₂ ends, before relaxing and in one cell of its face, in I, Ba at 0.4 Å, I at 1.0 Å, I at 1.6 Å"], "other_endings": ["in the same DFT with BaI₂ ending in I, Ba at 1.4 Å, I at 2.0 Å, I at 2.6 Å, which ranks 0.03 J/m² behind: valence offset +0.03 eV, conduction offset +1.81 eV, dipole −0.07 eV and work of separation 0.39 J/m², with a bare ionisation energy of 6.60 eV for BaI₂ and I–Cd nearest across (its joined cell's furthest atom, of I, moved 3.02 Å; less sure, for a rearranged joined cell)"], "bonding": "shortest distance across 2.93 Å (I–Cd, the film's atom first); contacts within 1.17 times their covalent radii and 0.7 Å of both atoms' shortest: I–Cd 3.4 per nm² at 2.93–3.22 Å, Ba–S 2.7 per nm² at 3.06–3.55 Å, Ba–Cd 0.7 per nm² at 3.64 Å", "structure": {"cell_A": [[8.29, 5.862, 0.0], [-8.29, 11.724, 0.0], [0.0, 0.0, 56.0]], "symbols": "Cd S Cd S Cd S Cd S Cd S Cd S Cd S Cd S Cd S Cd S Cd S Cd S Cd S Cd S Cd S Cd S Cd S Cd S Cd S Cd S Cd S Cd S Cd S Cd S Cd S Cd S Cd S Cd S Cd S Cd S Cd S Cd S Cd S Cd S Cd S Cd S Cd S Cd S Cd S Cd S Cd S Cd S Cd S Cd S Cd S Cd S Cd S Cd S Cd S Cd S Cd S Cd S Cd S Cd S Cd S Cd S Cd S Cd S Cd S Cd S Cd S Cd S Cd S Cd S Cd S Cd S I Ba I I I Ba Ba I I I Ba I I Ba I I I Ba Ba I I I Ba I I Ba I I I Ba Ba I I I Ba I I Ba I I I Ba Ba I I I Ba I I Ba I I I Ba Ba I I I Ba I I Ba I I I Ba Ba I I I Ba I", "substrate_atoms": 132, "positions_from_the_learned_potential_A": [[-4.14, 6.3, 7.4], [-2.06, 7.45, 6.75], [-2.07, 8.83, 8.84], [-4.14, 10.28, 9.01], [-4.14, 5.91, 11.08], [-2.07, 7.37, 10.99], [-2.07, 8.79, 13.09], [-4.15, 10.26, 13.09], [-4.15, 5.86, 15.16], [-2.07, 7.33, 15.16], [-2.07, 8.79, 17.23], [-4.15, 10.26, 17.23], [-4.15, 5.86, 19.31], [-2.07, 7.33, 19.31], [-2.07, 8.79, 21.38], [-4.15, 10.26, 21.38], [-4.14, 5.96, 23.35], [-2.05, 7.38, 23.47], [-2.09, 8.91, 25.52], [-4.17, 10.32, 25.38], [-4.09, 5.85, 27.05], [-2.21, 7.46, 27.56], [-4.14, 12.17, 7.4], [-2.06, 13.31, 6.75], [-2.07, 14.69, 8.84], [4.15, 4.42, 9.01], [-4.14, 11.77, 11.08], [-2.07, 13.23, 10.99], [-2.07, 14.66, 13.09], [4.15, 4.4, 13.09], [-4.15, 11.72, 15.16], [-2.07, 13.19, 15.16], [-2.07, 14.66, 17.23], [4.15, 4.4, 17.23], [-4.15, 11.72, 19.31], [-2.07, 13.19, 19.31], [-2.07, 14.66, 21.38], [4.15, 4.4, 21.38], [-4.15, 11.85, 23.34], [-2.06, 13.27, 23.53], [-2.09, 14.74, 25.68], [4.13, 4.44, 25.65], [-4.31, 12.06, 27.13], [-2.13, 13.2, 27.74], [0.01, 0.44, 7.4], [2.08, 1.59, 6.75], [2.08, 2.96, 8.84], [0.01, 4.42, 9.01], [0.0, 0.05, 11.08], [2.08, 1.51, 10.99], [2.07, 2.93, 13.09], [0.0, 4.4, 13.09], [0.0, 0.0, 15.16], [2.07, 1.47, 15.16], [2.07, 2.93, 17.23], [0.0, 4.4, 17.23], [0.0, 0.0, 19.31], [2.07, 1.47, 19.31], [2.07, 2.93, 21.38], [0.0, 4.4, 21.38], [-8.24, 11.71, 23.45], [2.05, 1.54, 23.5], [2.02, 3.0, 25.63], [-0.1, 4.4, 25.53], [0.05, 0.21, 27.38], [2.02, 1.69, 27.73], [0.01, 6.3, 7.4], [2.08, 7.45, 6.75], [2.08, 8.83, 8.84], [0.01, 10.28, 9.01], [0.0, 5.91, 11.08], [2.08, 7.37, 10.99], [2.07, 8.79, 13.09], [0.0, 10.26, 13.09], [0.0, 5.86, 15.16], [2.07, 7.33, 15.16], [2.07, 8.79, 17.23], [0.0, 10.26, 17.23], [0.0, 5.86, 19.31], [2.07, 7.33, 19.31], [2.07, 8.79, 21.38], [0.0, 10.26, 21.38], [-0.04, 5.84, 23.45], [2.06, 7.25, 23.38], [2.08, 8.75, 25.41], [0.04, 10.3, 25.54], [-0.11, 6.09, 27.35], [2.04, 7.37, 27.49], [0.01, 12.17, 7.4], [2.08, 13.31, 6.75], [-6.21, 8.83, 8.84], [0.01, 16.14, 9.01], [0.0, 11.77, 11.08], [2.08, 13.23, 10.99], [-6.22, 8.79, 13.09], [-0.0, 16.12, 13.09], [0.0, 11.72, 15.16], [2.07, 13.19, 15.16], [-6.22, 8.79, 17.23], [-0.0, 16.12, 17.23], [0.0, 11.72, 19.31], [2.07, 13.19, 19.31], [-6.22, 8.79, 21.38], [-0.0, 16.12, 21.38], [-0.02, 11.76, 23.42], [2.06, 13.21, 23.47], [-6.14, 8.78, 25.61], [0.06, 16.08, 25.5], [0.04, 12.26, 27.11], [2.25, 13.17, 27.68], [4.15, 6.3, 7.4], [6.23, 7.45, 6.75], [-2.07, 2.96, 8.84], [4.15, 10.28, 9.01], [4.15, 5.91, 11.08], [6.22, 7.37, 10.99], [-2.07, 2.93, 13.09], [4.15, 10.26, 13.09], [4.15, 5.86, 15.16], [6.22, 7.33, 15.16], [-2.07, 2.93, 17.23], [4.15, 10.26, 17.23], [4.15, 5.86, 19.31], [6.22, 7.33, 19.31], [-2.07, 2.93, 21.38], [4.15, 10.26, 21.38], [4.17, 5.81, 23.5], [6.24, 7.27, 23.41], [6.23, 8.6, 25.58], [4.19, 10.11, 25.21], [4.19, 6.06, 27.64], [6.26, 7.37, 27.7], [0.83, 0.77, 49.25], [-0.46, 6.97, 48.22], [-3.77, 7.26, 48.79], [-3.45, 11.22, 47.39], [-1.32, 3.8, 47.31], [2.84, 2.31, 47.07], [-4.84, 8.79, 45.4], [-1.05, 7.82, 45.1], [-6.97, 11.8, 44.66], [1.49, 4.22, 44.34], [-1.85, 4.54, 43.57], [-3.29, 10.99, 43.21], [-3.71, 7.17, 42.22], [-5.15, 13.62, 41.87], [-0.25, 2.29, 41.24], [-0.05, 6.4, 40.63], [-6.09, 10.55, 40.25], [-2.23, 9.49, 40.15], [-1.37, 3.88, 38.41], [2.48, 2.82, 38.31], [-3.55, 6.97, 37.93], [-3.36, 11.08, 37.31], [-6.75, 11.47, 36.68], [0.1, 6.2, 36.33], [-0.32, 2.38, 35.34], [-1.76, 8.82, 34.98], [-5.11, 9.23, 34.09], [-4.76, 13.53, 33.56], [-2.78, 5.73, 33.38], [1.24, 4.68, 33.14], [-6.85, 11.36, 31.93], [-1.53, 9.69, 31.64], [-0.37, 2.31, 31.16], [-0.21, 6.02, 30.33], [-3.69, 7.4, 30.34], [-4.45, 10.73, 29.74], [4.97, 3.7, 49.25], [3.69, 9.91, 48.22], [0.38, 10.19, 48.79], [0.69, 14.15, 47.39], [2.83, 6.73, 47.31], [6.99, 5.24, 47.07], [-0.7, 11.72, 45.4], [3.09, 10.75, 45.1], [-2.82, 14.73, 44.66], [5.64, 7.15, 44.34], [2.3, 7.47, 43.57], [0.85, 13.92, 43.21], [0.44, 10.1, 42.22], [-1.0, 16.55, 41.87], [3.89, 5.22, 41.24], [4.1, 9.33, 40.63], [-1.94, 13.48, 40.25], [1.91, 12.42, 40.15], [2.77, 6.81, 38.41], [6.63, 5.76, 38.31], [0.59, 9.9, 37.93], [0.79, 14.01, 37.31], [-2.61, 14.4, 36.68], [4.24, 9.13, 36.33], [3.83, 5.31, 35.34], [2.38, 11.75, 34.98], [-1.02, 12.17, 34.4], [-1.04, 16.12, 33.88], [1.86, 8.43, 33.28], [5.28, 7.59, 33.21], [-2.11, 13.35, 31.08], [1.43, 12.37, 31.37], [4.01, 5.25, 30.7], [4.54, 9.97, 29.5], [1.34, 9.08, 29.92], [-0.28, 15.77, 29.5]], "relaxed_positions_A": [[-4.14, 6.3, 7.4], [-2.06, 7.45, 6.75], [-2.07, 8.83, 8.84], [-4.14, 10.28, 9.01], [-4.14, 5.91, 11.08], [-2.07, 7.37, 10.99], [-2.07, 8.79, 13.09], [-4.15, 10.26, 13.09], [-4.15, 5.86, 15.16], [-2.07, 7.33, 15.16], [-2.07, 8.79, 17.23], [-4.15, 10.26, 17.23], [-4.15, 5.86, 19.31], [-2.07, 7.33, 19.31], [-2.07, 8.79, 21.38], [-4.15, 10.26, 21.38], [-4.14, 5.95, 23.35], [-2.06, 7.38, 23.47], [-2.1, 8.9, 25.51], [-4.17, 10.32, 25.38], [-4.09, 5.84, 27.08], [-2.21, 7.46, 27.56], [-4.14, 12.17, 7.4], [-2.06, 13.31, 6.75], [-2.07, 14.69, 8.84], [4.15, 4.42, 9.01], [-4.14, 11.77, 11.08], [-2.07, 13.23, 10.99], [-2.07, 14.66, 13.09], [4.15, 4.4, 13.09], [-4.15, 11.72, 15.16], [-2.07, 13.19, 15.16], [-2.07, 14.66, 17.23], [4.15, 4.4, 17.23], [-4.15, 11.72, 19.31], [-2.07, 13.19, 19.31], [-2.07, 14.66, 21.38], [4.15, 4.4, 21.38], [-4.15, 11.84, 23.35], [-2.07, 13.27, 23.53], [-2.09, 14.73, 25.68], [4.12, 4.44, 25.65], [-4.31, 12.07, 27.13], [-2.13, 13.19, 27.74], [0.01, 0.44, 7.4], [2.08, 1.59, 6.75], [2.08, 2.96, 8.84], [0.01, 4.42, 9.01], [0.0, 0.05, 11.08], [2.08, 1.51, 10.99], [2.07, 2.93, 13.09], [0.0, 4.4, 13.09], [0.0, 0.0, 15.16], [2.07, 1.47, 15.16], [2.07, 2.93, 17.23], [0.0, 4.4, 17.23], [0.0, 0.0, 19.31], [2.07, 1.47, 19.31], [2.07, 2.93, 21.38], [0.0, 4.4, 21.38], [-8.25, 11.7, 23.45], [2.05, 1.54, 23.49], [2.02, 3.0, 25.62], [-0.1, 4.4, 25.53], [0.05, 0.21, 27.38], [2.02, 1.7, 27.73], [0.01, 6.3, 7.4], [2.08, 7.45, 6.75], [2.08, 8.83, 8.84], [0.01, 10.28, 9.01], [0.0, 5.91, 11.08], [2.08, 7.37, 10.99], [2.07, 8.79, 13.09], [0.0, 10.26, 13.09], [0.0, 5.86, 15.16], [2.07, 7.33, 15.16], [2.07, 8.79, 17.23], [0.0, 10.26, 17.23], [0.0, 5.86, 19.31], [2.07, 7.33, 19.31], [2.07, 8.79, 21.38], [0.0, 10.26, 21.38], [-0.04, 5.84, 23.45], [2.06, 7.26, 23.39], [2.08, 8.76, 25.41], [0.03, 10.29, 25.54], [-0.1, 6.08, 27.36], [2.04, 7.38, 27.5], [0.01, 12.17, 7.4], [2.08, 13.31, 6.75], [-6.21, 8.83, 8.84], [0.01, 16.14, 9.01], [0.0, 11.77, 11.08], [2.08, 13.23, 10.99], [-6.22, 8.79, 13.09], [0.0, 16.12, 13.09], [0.0, 11.72, 15.16], [2.07, 13.19, 15.16], [-6.22, 8.79, 17.23], [0.0, 16.12, 17.23], [0.0, 11.72, 19.31], [2.07, 13.19, 19.31], [-6.22, 8.79, 21.38], [0.0, 16.12, 21.38], [-0.03, 11.76, 23.41], [2.06, 13.21, 23.47], [-6.15, 8.77, 25.61], [0.05, 16.08, 25.51], [0.05, 12.25, 27.11], [2.25, 13.17, 27.69], [4.15, 6.3, 7.4], [6.23, 7.45, 6.75], [-2.07, 2.96, 8.84], [4.15, 10.28, 9.01], [4.15, 5.91, 11.08], [6.22, 7.37, 10.99], [-2.07, 2.93, 13.09], [4.15, 10.26, 13.09], [4.15, 5.86, 15.16], [6.22, 7.33, 15.16], [-2.07, 2.93, 17.23], [4.15, 10.26, 17.23], [4.15, 5.86, 19.31], [6.22, 7.33, 19.31], [-2.07, 2.93, 21.38], [4.15, 10.26, 21.38], [4.17, 5.81, 23.5], [6.24, 7.27, 23.41], [6.23, 8.61, 25.58], [4.19, 10.11, 25.23], [4.19, 6.07, 27.62], [6.27, 7.37, 27.71], [0.82, 0.78, 49.26], [-0.46, 6.98, 48.23], [-3.77, 7.27, 48.79], [-3.45, 11.23, 47.39], [-1.32, 3.81, 47.32], [2.84, 2.32, 47.07], [-4.85, 8.8, 45.4], [-1.06, 7.83, 45.1], [-6.97, 11.81, 44.67], [1.49, 4.23, 44.35], [-1.85, 4.55, 43.57], [-3.29, 11.0, 43.22], [-3.71, 7.18, 42.23], [-5.15, 13.63, 41.87], [-0.25, 2.3, 41.25], [-0.05, 6.41, 40.63], [-6.09, 10.56, 40.25], [-2.23, 9.5, 40.15], [-1.37, 3.89, 38.41], [2.48, 2.83, 38.31], [-3.56, 6.98, 37.93], [-3.36, 11.09, 37.31], [-6.75, 11.48, 36.69], [0.1, 6.21, 36.33], [-0.32, 2.39, 35.34], [-1.76, 8.83, 34.98], [-5.1, 9.23, 34.09], [-4.76, 13.5, 33.61], [-2.77, 5.73, 33.39], [1.24, 4.68, 33.14], [-6.85, 11.35, 31.94], [-1.54, 9.69, 31.65], [-0.34, 2.3, 31.16], [-0.21, 6.04, 30.34], [-3.69, 7.4, 30.34], [-4.47, 10.72, 29.73], [4.97, 3.71, 49.26], [3.68, 9.92, 48.23], [0.38, 10.2, 48.79], [0.69, 14.16, 47.39], [2.83, 6.74, 47.32], [6.99, 5.25, 47.07], [-0.7, 11.73, 45.4], [3.09, 10.76, 45.1], [-2.83, 14.74, 44.67], [5.63, 7.16, 44.35], [2.29, 7.48, 43.57], [0.85, 13.93, 43.22], [0.44, 10.11, 42.23], [-1.01, 16.56, 41.87], [3.89, 5.23, 41.25], [4.1, 9.34, 40.63], [-1.95, 13.49, 40.25], [1.91, 12.43, 40.15], [2.77, 6.82, 38.41], [6.62, 5.77, 38.31], [0.59, 9.91, 37.93], [0.79, 14.02, 37.31], [-2.61, 14.41, 36.69], [4.24, 9.14, 36.33], [3.83, 5.32, 35.34], [2.38, 11.76, 34.98], [-1.02, 12.18, 34.42], [-1.02, 16.12, 33.9], [1.85, 8.43, 33.3], [5.29, 7.59, 33.19], [-2.1, 13.33, 31.09], [1.43, 12.38, 31.39], [4.0, 5.24, 30.72], [4.53, 9.96, 29.53], [1.32, 9.09, 29.93], [-0.29, 15.78, 29.52]], "largest_force_eV_per_A": 0.026}, "notes_on_the_results": {"warnings": ["The joined cell has rearranged, moving an atom of I in BaI₂ by 2.5 Å, and another search could end elsewhere."]}, "run_times": ["structure search with the learned potential PET-MAD and D3 (204 atoms): 427 s on 16 vCPUs (Intel Xeon).", "r²SCAN+rVV10 potentials and edges of a bulk crystal in our DFT code, 2 runs (2 to 12 atoms): 6 to 13 s each on 16 vCPUs (AMD EPYC, Intel Xeon).", "HSE06 band edges of a bulk crystal in our DFT code, 2 runs (2 to 12 atoms): 7 to 20 s each on 16 vCPUs (AMD EPYC, Intel Xeon).", "r²SCAN+rVV10 relaxation of a slab in our DFT code, 5 runs (72 to 204 atoms): 80 to 1,190 s each on 16 vCPUs (AMD EPYC, Intel Xeon).", "r²SCAN+rVV10 single point of a slab in our DFT code, 5 runs (72 to 204 atoms): 40 to 712 s each on 16 vCPUs (AMD EPYC, Intel Xeon)."]}